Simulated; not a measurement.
{"formula": "Hf2PtGe2", "space_group": "C2/m", "property": "Bader charges", "method": {"name": "r²SCAN, with Bader's analysis of the density", "program": "our DFT code", "known_error": "In our tests on over 100 crystals, our DFT code's and VASP's mean charges of an element differed by 0.01 e in the median, and by about 0.3 e at most, in perchlorates, where our DFT code's match a calculation with all the electrons."}, "notes": ["Sites are numbered by element in the order of the structure's list, and are given only where an element's atoms differ by 0.05 e or more.", "A Bader charge is not an oxidation state: in a salt it's usually smaller, and in an alloy it also counts how the atoms share the space.", "Our own script averages the atoms' charges, and gives any maximum of the density on a bond between two like atoms of a non-metal or metalloid to those atoms.", "Electrons between the atoms, as in an electride, count as an atom's unless the density has a maximum there.", "The values leave out spin–orbit coupling."], "values": {"mean_charges_e": {"Hf": 1.57, "Pt": -1.62, "Ge": -0.76}, "charges_of_unlike_sites_e": {"Hf1": 1.63, "Hf2": 1.5, "Ge1": -0.25, "Ge2": -1.27}, "mean_basin_volumes_Å3": {"Hf": 14.7, "Pt": 22.0, "Ge": 18.6}}, "structure": {"cell": {"a": 9.999, "b": 4.048, "c": 9.825, "beta": 117.1}, "sites": [["Hf", "4i", 0.0091, 0, 0.1832], ["Hf", "4i", 0.1808, 0, 0.604], ["Pt", "4i", 0.2863, 0, 0.1682], ["Ge", "4i", 0.3602, 0, 0.9475], ["Ge", "4i", 0.455, 0, 0.6101]], "relaxed_in": "r²SCAN", "starting_structure": "a guess, made by putting other elements into a known structure and scaling its cell"}, "ground_state": {"method": "r²SCAN", "program": "our DFT code", "energy_above_hull_meV_per_atom": 114, "magnetic_order": "none"}, "run_times": {"this_property": ["Our DFT code, r²SCAN single point with Bader charges (10 atoms, 540 k-points): 36 s on 16 vCPUs (Intel Xeon)."]}}